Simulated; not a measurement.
{"formula": "Fr2SeI4", "space_group": "I4/mmm", "property": "effective masses", "method": {"name": "r²SCAN+rVV10 without spin–orbit coupling or phonons, as the bare bands' conductivity masses, averaged over each edge's carriers at 300 K", "program": "The DFT code and BoltzTraP2 26.3.1"}, "notes": ["A carrier's mass is the harmonic mean over directions.", "The distance to the next band is the least at one k-point, among the states within 0.1 eV of the edge.", "Spin–orbit coupling on its heavy atoms can change the masses markedly.", "Values are capped at 50 mₑ. A heavier mass is only rough, and the interpolation's noise can make it far too light.", "Coordinates of k are in the reciprocal axes of the conventional cell.", "The remaining notes are on the crystal's structure and ground state.", "Nearly all the compounds of Fr from which the hull is built are copies of like elements' compounds, so a missing competing phase is likelier than usual.", "The gap of a halide in r²SCAN+rVV10 is typically 25 to 35% too narrow, by our tests."], "caution": "Some of these results are doubtful; see the notes after them.", "structure": {"cell": {"a": 8.334, "c": 10.472}, "sites": [["Fr", "4d", 0, 0.5, 0.25], ["Se", "2a", 0, 0, 0], ["I", "8h", 0.2403, 0.2403, 0]], "relaxed_in": "r²SCAN+rVV10", "starting_structure": "a guess, made by putting other elements into another crystal's structure, with its cell estimated from like compounds, by learned potentials and a fit to DFT's volumes"}, "values": {"electron_mass_mₑ": 0.58, "electron_masses_by_direction_mₑ": {"in the ab plane": 0.39, "along c": "over 50"}, "electron_density_of_states_mass_mₑ": 3.0, "effective_density_of_conduction_states_at_300_K_per_cm3": 1.3e+20, "conduction_bottom_at": "near k = (0.47, 0, 0.11)", "distance_to_the_next_conduction_band_eV": 0.78, "hole_mass_mₑ": 6.7, "hole_masses_by_direction_mₑ": {"in the ab plane": 4.8, "along c": 30}, "hole_density_of_states_mass_mₑ": 10, "effective_density_of_valence_states_at_300_K_per_cm3": 8e+20, "valence_top_at": "zone-boundary point k = (0.5, 0.5, 0.5)", "distance_to_the_next_valence_band_eV": 0.25}, "ground_state": {"method": "r²SCAN+rVV10", "program": "dft", "energy_above_hull_meV_per_atom": 64, "magnetic_order": "none"}, "notes_on_the_results": {"notes": ["Electrons, whose edge lies at a point near k = (0.47, 0, 0.11): 0.39 mₑ in the ab plane and 190 along c, with a harmonic mean of 0.58. Their density-of-states mass, with all bands and valleys, is 3.03 mₑ. At the edge's own wavevector, the next band lies 0.98 eV higher. Among the states within 0.1 eV of the edge, that vertical distance falls to about 0.78 eV.", "With spin–orbit coupling the valence top is at Γ, so the holes' masses may differ from these."], "on_the_method": {"known_error": "We have no test on bands as narrow as its holes', whose masses depend strongly on the functional, and whose real carriers often hop as small polarons, while in our tests the electrons' masses of 12 semiconductors were 8% off HSE06's."}}, "run_times": {"this_property": ["r²SCAN+rVV10 single point with band energies, 2 runs (7 atoms, 3×3×3 k-mesh): 20 s (bands at 1 k-point) and 31 s (bands at 22 k-points) on 4 vCPUs (Intel Xeon).", "r²SCAN+rVV10 single point with band energies, 5 runs (7 atoms, 3×3×3 k-mesh): from 17 s (bands at 132 k-points) to 43 s (bands at 320 k-points) on 16 vCPUs, summing to 2.4 min.", "BoltzTraP2, band interpolation and Boltzmann transport (7 atoms, 3 bands, 621 irreducible k-points): 9 s on 4 vCPUs (Intel Xeon).", "Together these used 42 vCPU-minutes."]}}